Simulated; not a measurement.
{"series": "Adsorption of HCl on metals with adsorbed O", "what_changes": "the metal, with its usual cover of O", "about": "These values are gathered from the members' own records, and the series may have further members that aren't given here. A pair of members is compared in the methods that have both. The methods disagree on it if two put it in opposite orders, each by more than any stated margin, and it's otherwise too close to tell if one is within that margin. Signs are counted likewise. A percentage is null where the mean size is within the margin. Agreement between methods doesn't show that they're right.", "quantities": [{"quantity": "adsorption energy, in eV", "methods_and_checks": ["Plane-wave PAW DFT, with one adsorbate in a periodic slab's cell. A learned potential proposed the poses, r²SCAN+rVV10 relaxed the best, and the other functionals took its lowest structure, which they relaxed again on metals and left as it was elsewhere, so another form may be lower in them. Each value is for the lowest structure found in which the adsorbate stays whole, counted from the clean slab and the free adsorbate, and is negative for binding. A member that reacted in every start, or in effect in its lowest structure, is missing. Reactions weren't searched for and no barrier was calculated, so a member with no remark on a lower product may be only metastable too. Members can also differ in their cell, as each one's coverage shows, and unlike surfaces in their slab's thickness and in how fully they're ended."], "members": [{"member": "Mo(110), with half a layer of O in threefold hollows (2×1)", "note": "0.9 per nm²; Cl partly bonded to the surface's Mo at 2.98 Å, hydrogen-bonded; the search also met a lower product of a reaction, at -2.14 eV in r²SCAN+rVV10; its class is unchecked against measurements", "r²SCAN+rVV10": -0.42, "rev-vdW-DF2": -0.35, "vdW-DF2": -0.28}, {"member": "Ru(0001), with a quarter layer of O in hcp hollows (2×2)", "note": "1.0 per nm²; Cl bonded to the surface's Ru at 2.56 Å, hydrogen-bonded; the search also met a lower product of a reaction, at -1.74 eV in r²SCAN+rVV10; its class is unchecked against measurements", "r²SCAN+rVV10": -0.74, "rev-vdW-DF2": -0.62, "vdW-DF2": -0.4, "RPBE": -0.08}, {"member": "W(110), with half a layer of O in threefold hollows (2×1)", "note": "0.9 per nm²; Cl partly bonded to the surface's W at 3.22 Å, hydrogen-bonded; the search also met a lower product of a reaction, at -2.22 eV in r²SCAN+rVV10; its class is unchecked against measurements", "r²SCAN+rVV10": -0.35, "rev-vdW-DF2": -0.29, "vdW-DF2": -0.26}, {"member": "Ir(111), with a quarter layer of O in fcc hollows (2×2)", "note": "1.0 per nm²; Cl bonded to the surface's Ir at 2.54 Å, hydrogen-bonded; the search also met a lower product of a reaction, at -1.39 eV in r²SCAN+rVV10; its class is unchecked against measurements", "r²SCAN+rVV10": -0.63, "rev-vdW-DF2": -0.5, "vdW-DF2": -0.3, "RPBE": -0.06}, {"member": "Pt(111), with a quarter layer of O in fcc hollows (2×2)", "note": "0.9 per nm²; Cl bonded to the surface's Pt at 2.68 Å, hydrogen-bonded; the search also met a lower product of a reaction, at -1.02 eV in r²SCAN+rVV10; its class is unchecked against measurements", "r²SCAN+rVV10": -0.46, "rev-vdW-DF2": -0.36, "vdW-DF2": -0.28, "RPBE": -0.06}], "agreement": {"margin": 0.05, "all methods": {"on_each_member's_sign": {"agree": 5, "disagree": 0}, "on_each_pair's_order": {"agree": 2, "disagree": 0, "too_close_to_tell": 8}}, "rev-vdW-DF2 against r²SCAN+rVV10": {"on_each_member's_sign": {"agree": 5, "disagree": 0}, "on_each_pair's_order": {"agree": 9, "disagree": 0, "too_close_to_tell": 1}, "mean_difference": 0.096, "mean_absolute_difference_as_percent_of_the_mean_size": 18.5, "mean_absolute_difference_in_changes_between_members_as_percent_of_their_mean_size": 19.2}, "vdW-DF2 against r²SCAN+rVV10": {"on_each_member's_sign": {"agree": 5, "disagree": 0}, "on_each_pair's_order": {"agree": 4, "disagree": 0, "too_close_to_tell": 6}, "mean_difference": 0.216, "mean_absolute_difference_as_percent_of_the_mean_size": 41.5, "mean_absolute_difference_in_changes_between_members_as_percent_of_their_mean_size": 69.7}, "RPBE against r²SCAN+rVV10": {"on_each_member's_sign": {"agree": 3, "disagree": 0}, "on_each_pair's_order": {"agree": 0, "disagree": 0, "too_close_to_tell": 3}, "mean_difference": 0.543, "mean_absolute_difference_as_percent_of_the_mean_size": 89.1, "mean_absolute_difference_in_changes_between_members_as_percent_of_their_mean_size": 92.9}}}]}